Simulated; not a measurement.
{"series": "Ordered monolayers: R = undec-10-enyl; bare monoclinic HfO₂(001); 3.79 molecules per nm²", "what_changes": "the head", "about": "These values are gathered from the members' own records, and the series may have further members that aren't given here. A pair of members is compared in the methods that have both. The methods disagree on it if two put it in opposite orders, each by more than any stated margin, and it's otherwise too close to tell if one is within that margin. Signs are counted likewise. A percentage is null where the mean size is within the margin. Agreement between methods doesn't show that they're right.", "quantities": [{"quantity": "the energy of the equation, per molecule, in eV", "methods_and_checks": ["Plane-wave PAW DFT in VASP 6.6.1, at 0 K with no vibrations. rev-vdW-DF2 relaxed the structures, and r²SCAN+rVV10, optB88-vdW and BEEF-vdW are single points on those. These calculations missed our marks against measured monolayers, as their changes of work function are off by 69 to 87%, mostly too negative, and their energies are unchecked. A second, harder search of 55 random layers found a packing over 0.1 eV lower for 3 of them, by up to 0.3 eV (16%). It moved their changes of work function, which depend strongly on the packing, by about 0.14 eV (12%) on average, and by up to 1.6 eV."], "members": [{"member": "R–COOH → RCOO* + H*", "note": "One of the face's O has moved by 0.8 Å under the layer, and the values include that change of the face.", "rev-vdW-DF2": -3.11, "r²SCAN+rVV10": -3.4, "optB88-vdW": -3.6, "BEEF-vdW": -2.37}, {"member": "R–PO(OH)₂ → RPO₃H* + H*", "note": "One of the face's O has moved by 0.8 Å under the layer, and the values include that change of the face.", "rev-vdW-DF2": -4.15, "r²SCAN+rVV10": -4.54, "optB88-vdW": -4.67, "BEEF-vdW": -3.18}, {"member": "R–SH → RS* + H*", "rev-vdW-DF2": -2.27, "r²SCAN+rVV10": -2.53, "optB88-vdW": -2.67, "BEEF-vdW": -1.56}], "agreement": {"margin": 0.1, "all methods": {"on_each_member's_sign": {"agree": 3, "disagree": 0}, "on_each_pair's_order": {"agree": 3, "disagree": 0}}, "r²SCAN+rVV10 against rev-vdW-DF2": {"on_each_member's_sign": {"agree": 3, "disagree": 0}, "on_each_pair's_order": {"agree": 3, "disagree": 0}, "mean_difference": -0.313, "mean_absolute_difference_as_percent_of_the_mean_size": 9.9, "mean_absolute_difference_in_changes_between_members_as_percent_of_their_mean_size": 6.9}, "optB88-vdW against rev-vdW-DF2": {"on_each_member's_sign": {"agree": 3, "disagree": 0}, "on_each_pair's_order": {"agree": 3, "disagree": 0}, "mean_difference": -0.47, "mean_absolute_difference_as_percent_of_the_mean_size": 14.8, "mean_absolute_difference_in_changes_between_members_as_percent_of_their_mean_size": 6.4}, "BEEF-vdW against rev-vdW-DF2": {"on_each_member's_sign": {"agree": 3, "disagree": 0}, "on_each_pair's_order": {"agree": 3, "disagree": 0}, "mean_difference": 0.807, "mean_absolute_difference_as_percent_of_the_mean_size": 25.4, "mean_absolute_difference_in_changes_between_members_as_percent_of_their_mean_size": 13.8}}}, {"quantity": "the change of work function, in eV", "methods_and_checks": ["Plane-wave PAW DFT in VASP 6.6.1, at 0 K with no vibrations. rev-vdW-DF2 relaxed the structures, and r²SCAN+rVV10, optB88-vdW and BEEF-vdW are single points on those. These calculations missed our marks against measured monolayers, as their changes of work function are off by 69 to 87%, mostly too negative, and their energies are unchecked. A second, harder search of 55 random layers found a packing over 0.1 eV lower for 3 of them, by up to 0.3 eV (16%). It moved their changes of work function, which depend strongly on the packing, by about 0.14 eV (12%) on average, and by up to 1.6 eV."], "members": [{"member": "R–COOH → RCOO* + H*", "note": "One of the face's O has moved by 0.8 Å under the layer, and the values include that change of the face.", "rev-vdW-DF2": -1.92, "r²SCAN+rVV10": -1.96, "optB88-vdW": -1.93, "BEEF-vdW": -1.88}, {"member": "R–PO(OH)₂ → RPO₃H* + H*", "note": "One of the face's O has moved by 0.8 Å under the layer, and the values include that change of the face.", "rev-vdW-DF2": -1.59, "r²SCAN+rVV10": -1.59, "optB88-vdW": -1.6, "BEEF-vdW": -1.56}, {"member": "R–SH → RS* + H*", "rev-vdW-DF2": -1.24, "r²SCAN+rVV10": -1.2, "optB88-vdW": -1.24, "BEEF-vdW": -1.18}], "agreement": {"margin": 0.3, "all methods": {"on_each_member's_sign": {"agree": 3, "disagree": 0}, "on_each_pair's_order": {"agree": 3, "disagree": 0}}, "r²SCAN+rVV10 against rev-vdW-DF2": {"on_each_member's_sign": {"agree": 3, "disagree": 0}, "on_each_pair's_order": {"agree": 3, "disagree": 0}, "mean_difference": 0.0, "mean_absolute_difference_as_percent_of_the_mean_size": 1.7, "mean_absolute_difference_in_changes_between_members_as_percent_of_their_mean_size": 11.8}, "optB88-vdW against rev-vdW-DF2": {"on_each_member's_sign": {"agree": 3, "disagree": 0}, "on_each_pair's_order": {"agree": 3, "disagree": 0}, "mean_difference": -0.00667, "mean_absolute_difference_as_percent_of_the_mean_size": 0.4, "mean_absolute_difference_in_changes_between_members_as_percent_of_their_mean_size": 1.5}, "BEEF-vdW against rev-vdW-DF2": {"on_each_member's_sign": {"agree": 3, "disagree": 0}, "on_each_pair's_order": {"agree": 3, "disagree": 0}, "mean_difference": 0.0433, "mean_absolute_difference_as_percent_of_the_mean_size": 2.7, "mean_absolute_difference_in_changes_between_members_as_percent_of_their_mean_size": 4.4}}}]}